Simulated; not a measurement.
{"series": "Local modes of v_Al–H_i in θ-Al₂O₃, by charge", "what_changes": "the charge", "about": "These values are gathered from the members' own records, and the series may have further members that aren't given here. A pair of members is compared in the methods that have both. The methods disagree on it if two put it in opposite orders, each by more than any stated margin, and it's otherwise too close to tell if one is within that margin. Signs are counted likewise. A percentage is null where the mean size is within the margin. Agreement between methods doesn't show that they're right.", "quantities": [{"quantity": "the harmonic wavenumber of the highest local vibrational mode of the defect's light atoms and their neighbours, in cm⁻¹", "methods_and_checks": ["Plane-wave PAW DFT in VASP, by finite displacements, in cells of 64 to 224 sites. Each method relaxes the defect itself, on one fixed lattice. A mode counts as local only outside the host's phonon bands, so a defect with none may still vibrate faster than one whose mode lies in a gap between them. Another method's value is for the mode that is highest in r²SCAN, though it may not be that method's own highest. It's r²SCAN's value times their ratio, which may be from a smaller cell or fewer k-points. A small v is a vacancy. For modes of H, r²SCAN passed a check against 43 measured lines, mostly stretches, in Si, Ge, III–V and II–VI compounds and oxides. Taking the anharmonic fundamental where one is given, it was 3.3% off on average and 12% at worst, and its changes between defects in one host were 15% off, with the right sign in all 61 that were over 3%. Ten of those stretches have only a harmonic value, which was 5% too high on average. With the same anharmonic shifts, HSE06 was about 4% off (mostly too high), PBEsol 6% (mostly too low) and RPBE 3%."], "members": [{"member": "-2", "note": "In r²SCAN it lies 285% above the host's phonon bands. The light atom with the largest share is H (94%), which is nearest to O at 0.97 Å.", "r²SCAN": 3681.0, "HSE06": 3741.0, "PBEsol": 3495.0, "RPBE": 3592.0}, {"member": "-1", "note": "In r²SCAN it lies 280% above the host's phonon bands. The light atom with the largest share is H (94%), which is nearest to O at 0.97 Å.", "r²SCAN": 3633.0, "HSE06": 3693.0, "PBEsol": 3451.0, "RPBE": 3556.0}, {"member": "0", "note": "In r²SCAN it lies 288% above the host's phonon bands. The light atom with the largest share is H (94%), which is nearest to O at 0.97 Å.", "r²SCAN": 3710.0, "HSE06": 3778.0}], "agreement": {"margin": 10.0, "all methods": {"on_each_member's_sign": {"agree": 3, "disagree": 0}, "on_each_pair's_order": {"agree": 3, "disagree": 0}}, "HSE06 against r²SCAN": {"on_each_member's_sign": {"agree": 3, "disagree": 0}, "on_each_pair's_order": {"agree": 3, "disagree": 0}, "mean_difference": 62.7, "mean_absolute_difference_as_percent_of_the_mean_size": 1.7, "mean_absolute_difference_in_changes_between_members_as_percent_of_their_mean_size": 10.4}, "PBEsol against r²SCAN": {"on_each_member's_sign": {"agree": 2, "disagree": 0}, "on_each_pair's_order": {"agree": 1, "disagree": 0}, "mean_difference": -184.0, "mean_absolute_difference_as_percent_of_the_mean_size": 5.0, "mean_absolute_difference_in_changes_between_members_as_percent_of_their_mean_size": 8.3}, "RPBE against r²SCAN": {"on_each_member's_sign": {"agree": 2, "disagree": 0}, "on_each_pair's_order": {"agree": 1, "disagree": 0}, "mean_difference": -83.0, "mean_absolute_difference_as_percent_of_the_mean_size": 2.3, "mean_absolute_difference_in_changes_between_members_as_percent_of_their_mean_size": 25.0}}}]}